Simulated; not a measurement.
{"formula": "CeCm5N6", "space_group": "C2/m", "property": "altermagnetism and spin splitting", "method": {"name": "r²SCAN", "program": "dft", "known_error": "Its classing of a given order agreed with a second analysis for all 137 antiferromagnets in our tests, so it is as sure as the calculated order and structure."}, "notes": ["These values belong to the calculated collinear order, which may well not be the real one, and another order would have others.", "The values leave out spin–orbit coupling.", "The remaining notes are on the crystal's structure and ground state.", "Nearly all the compounds of Cm from which the hull is built are copies of like elements' compounds, so a missing competing phase is likelier than usual.", "r²SCAN leaves the 4f electron of trivalent Ce at the Fermi level, which can make an insulator a metal. A partly filled 4f shell has several states in r²SCAN, and a calculation can end in one that is up to 0.1 eV per atom above the lowest.", "r²SCAN can choose the wrong magnetic order in a metal."], "values": {"is_altermagnet": false, "largest_spin_moment_within_a_sphere_μB": 6.49}, "structure": {"cell": {"a": 6.161, "b": 10.67, "c": 6.171, "beta": 109.43}, "sites": [["Ce", "2a", 0, 0, 0], ["Cm", "2d", 0, 0.5, 0.5], ["Cm", "4g", 0, 0.3335, 0], ["Cm", "4h", 0, 0.167, 0.5], ["N", "4i", 0.2452, 0, 0.7535], ["N", "8j", 0.2461, 0.1637, 0.2471]], "relaxed_in": "r²SCAN", "starting_structure": "a guess, made by putting other elements into another crystal's structure, with its cell estimated from like compounds, by learned potentials and a fit to DFT's volumes"}, "ground_state": {"method": "r²SCAN", "program": "dft", "energy_above_hull_meV_per_atom": 0, "magnetic_order": "antiferromagnetic"}, "notes_on_the_results": {"notes": ["In the calculated order, spins are opposed in half of the Cm1–Cm2 pairs at 3.56 Å and in half of the Cm2–Cm3 pairs at 3.56 Å. An element's sites are numbered as they come in the structure. The real crystal's pattern can be another.", "It isn't an altermagnet, since a translation takes one spin's atoms to the other's, which makes the two spins' bands the same at every k-point. None of the orders that were searched is one."]}}